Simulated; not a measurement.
{"formula": "K3EuP2S8", "space_group": "P2_1", "property": "magnetic ground state among collinear orders", "method": {"name": "r²SCAN+rVV10", "program": "dft", "known_error": "On compounds whose moments are Eu's in our tests, it told rightly whether a magnet has a net moment or is an antiferromagnet in 40 of 65, gave a net moment to 25 of the 51 antiferromagnets, and gave moments to all 6 that have no magnetic order. Its competing phases and elements may have used any of our builds. Put on one zero, their energies agreed within 0.13 meV per atom in nine of ten, but about one magnetic run in fifty ended in another state."}, "notes": ["The moments are spins alone, and a site's is that within a sphere whose radius is about 0.4 of its atom's shortest bond.", "A label such as S2 counts that element's sites, in the structure's order.", "The polarisation is averaged over about 0.1 eV.", "r²SCAN can make the volume of a compound of divalent Eu 5% too small."], "caution": "Some of these results are doubtful; see the notes after them.", "values": {"magnetic_order": "ferromagnetic", "kind_of_order_is_decided_in_this_method": false, "net_moment_μB_per_formula_unit": 6.01, "magnetisation_T": 0.2, "site_moments_μB": {"Eu": 6.43, "S2": -0.07, "S3": -0.06, "S5": -0.03, "S6": -0.03, "S7": -0.03, "S8": -0.03}, "spin_polarisation_at_fermi_level_percent": 84, "list_of_orders": [{"order": "parallel spins", "energy_meV_per_magnetic_atom": 0}, {"order": "spins opposed in none of the Eu–Eu pairs at 5.22 Å, none at 8.64 Å and all at 8.80 Å", "energy_meV_per_magnetic_atom": 0.4}, {"order": "spins opposed in none of the Eu–Eu pairs at 5.22 Å, all at 8.64 Å and none at 8.80 Å", "energy_meV_per_magnetic_atom": 0.7}, {"order": "spins opposed in none of the Eu–Eu pairs at 5.22 Å, all at 8.64 Å and all at 8.80 Å", "energy_meV_per_magnetic_atom": 1.0}, {"order": "spins opposed in all of the Eu–Eu pairs at 5.22 Å, none at 8.64 Å and all at 8.80 Å", "energy_meV_per_magnetic_atom": 8.0}]}, "structure": {"cell": {"a": 9.725, "b": 6.589, "c": 11.03, "beta": 90.51}, "sites": [["K", "2a", 0.1012, 0, 0.151], ["K", "2a", 0.1576, 0.4977, 0.3958], ["K", "2a", 0.3307, 0.5107, 0.9207], ["Eu", "2a", 0.3843, 0.02, 0.6517], ["P", "2a", 0.1146, 0.0006, 0.8124], ["P", "2a", 0.4084, 0.9854, 0.3279], ["S", "2a", 0.0676, 0.4937, 0.1028], ["S", "2a", 0.1279, 0.2473, 0.6991], ["S", "2a", 0.1412, 0.7521, 0.7031], ["S", "2a", 0.2313, 0.9949, 0.425], ["S", "2a", 0.2862, 0.0139, 0.9196], ["S", "2a", 0.4081, 0.7446, 0.2129], ["S", "2a", 0.4306, 0.4426, 0.5531], ["S", "2a", 0.4258, 0.2452, 0.2298]], "relaxed_in": "r²SCAN+rVV10", "starting_structure": "a guess, made by putting other elements into another crystal's structure, and relaxing or resizing it with learned potentials"}, "ground_state": {"method": "r²SCAN+rVV10", "program": "dft", "energy_above_hull_meV_per_atom": 0}, "notes_on_the_results": {"notes": ["By their coarse meshes of k-points, the list's energies can be several meV off.", "The magnetic order is undecided, since the lowest states are too close to rank with confidence. One of them has opposed spins and no net moment, and the values are for another.", "This is the lowest state found from nine collinear starts. The list's distances and energies, per Eu, are from rougher runs with fewer k-points, on the structure relaxed from parallel spins. With the full k-points, and relaxed only where that promised a gain, the best other state lies 0.3 meV per Eu higher. The list leaves out further states, from +8.6 up.", "The ground state's Fermi level lies about 0.3 eV below a gap of about 2.2 eV, with 2 holes between them for every 28 atoms. The minority spin has a gap of 2.51 eV, with the Fermi level within 0.05 eV of its lower edge. r²SCAN puts europium's filled 4f states too high, which often closes a gap, and then makes its magnetic order and spin polarisation unreliable. In that functional the crystal's electrons nearly fill whole bands, so the real one may well be a semiconductor.", "r²SCAN+rVV10 can choose the wrong magnetic order in a metal."]}}